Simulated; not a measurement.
{"series": "Adsorption of the methylaluminium chlorides on bare rutile GeO₂(110)", "what_changes": "the number of Cl", "about": "These values are gathered from the members' own records, and the series may have further members that aren't given here. A pair of members is compared in the methods that have both. The methods disagree on it if two put it in opposite orders, each by more than any stated margin, and it's otherwise too close to tell if one is within that margin. Signs are counted likewise. A percentage is null where the mean size is within the margin. Agreement between methods doesn't show that they're right.", "quantities": [{"quantity": "adsorption energy, in eV", "methods_and_checks": ["Plane-wave PAW DFT, with one adsorbate in a periodic slab's cell. A learned potential proposed the poses, r²SCAN+rVV10 relaxed the best, and the other functionals took its lowest structure, which they relaxed again on metals and left as it was elsewhere, so another form may be lower in them. Each value is for the lowest structure found in which the adsorbate stays whole, counted from the clean slab and the free adsorbate, and is negative for binding. A member that reacted in every start, or in effect in its lowest structure, is missing. Reactions weren't searched for and no barrier was calculated, so a member with no remark on a lower product may be only metastable too. Members can also differ in their cell, as each one's coverage shows, and unlike surfaces in their slab's thickness and in how fully they're ended."], "members": [{"member": "AlMe3", "note": "0.9 per nm²; Al bonded to the surface's O at 1.99 Å; counted from the monomer, though its vapour can be largely dimers; the search also met a lower product of a reaction, at -3.90 eV in r²SCAN+rVV10; its class is unchecked against measurements; its own record has a doubt", "r²SCAN+rVV10": -1.3, "rev-vdW-DF2": -1.11, "RPBE-D3": -1.01, "HSE06-D3": -1.28}, {"member": "AlMe2Cl", "note": "0.9 per nm²; Al bonded to the surface's O at 1.86 Å; counted from the monomer, though its vapour can be largely dimers; the search also met a lower product of a reaction, at -3.75 eV in r²SCAN+rVV10; its class is unchecked against measurements", "r²SCAN+rVV10": -2.38, "rev-vdW-DF2": -2.07, "RPBE-D3": -1.89, "HSE06-D3": -2.45, "ωB97M-V": -2.43}, {"member": "AlCl3", "note": "0.9 per nm²; Al bonded to the surface's O at 1.94 Å; counted from the monomer, though its vapour can be largely dimers; its class is unchecked against measurements", "r²SCAN+rVV10": -2.7, "rev-vdW-DF2": -2.29, "RPBE-D3": -2.0, "HSE06-D3": -2.82, "ωB97M-V": -2.79}], "agreement": {"margin": 0.05, "all methods": {"on_each_member's_sign": {"agree": 3, "disagree": 0}, "on_each_pair's_order": {"agree": 3, "disagree": 0}}, "rev-vdW-DF2 against r²SCAN+rVV10": {"on_each_member's_sign": {"agree": 3, "disagree": 0}, "on_each_pair's_order": {"agree": 3, "disagree": 0}, "mean_difference": 0.303, "mean_absolute_difference_as_percent_of_the_mean_size": 14.3, "mean_absolute_difference_in_changes_between_members_as_percent_of_their_mean_size": 15.7}, "RPBE-D3 against r²SCAN+rVV10": {"on_each_member's_sign": {"agree": 3, "disagree": 0}, "on_each_pair's_order": {"agree": 3, "disagree": 0}, "mean_difference": 0.493, "mean_absolute_difference_as_percent_of_the_mean_size": 23.2, "mean_absolute_difference_in_changes_between_members_as_percent_of_their_mean_size": 29.3}, "HSE06-D3 against r²SCAN+rVV10": {"on_each_member's_sign": {"agree": 3, "disagree": 0}, "on_each_pair's_order": {"agree": 3, "disagree": 0}, "mean_difference": -0.0567, "mean_absolute_difference_as_percent_of_the_mean_size": 3.3, "mean_absolute_difference_in_changes_between_members_as_percent_of_their_mean_size": 10.0}, "ωB97M-V against r²SCAN+rVV10": {"on_each_member's_sign": {"agree": 2, "disagree": 0}, "on_each_pair's_order": {"agree": 1, "disagree": 0}, "mean_difference": -0.07, "mean_absolute_difference_as_percent_of_the_mean_size": 2.8, "mean_absolute_difference_in_changes_between_members_as_percent_of_their_mean_size": 12.5}}}]}